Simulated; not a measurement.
{"property": "segregation of a dopant, solute or vacancy to a planar fault", "host": "AlN", "host_structure": "wurtzite", "fault": "I2 stacking fault on (0 0 0 1)", "guest": "Sn on a site of Al, at a charge of +1", "series": ["Guests on sites of Al at the I2 stacking fault on (0 0 0 1) in wurtzite AlN"], "definition": "A segregation energy is that of the cell with the guest at a site, less that with it at the reference, 12.2 Å from the fault's middle. A negative one means that the fault binds the guest. The cell has a uniform background of opposite charge, and no free carriers. The record is for this charge alone, which needn't be the stable one. The fault is polar: in r²SCAN an electron's potential energy steps by −0.576 eV across it, as the height rises towards the cation face. So a positive guest lies 0.576 eV higher anywhere above the fault, until free carriers screen the step. Its energies are shifted to count from the crystal on the other side, with the repeated cell's own field taken out. Every method takes r²SCAN's step, so they agree more than they otherwise would.", "method": "r²SCAN, with plane waves and PAW, in a fixed periodic cell of 240 sites, in which the faults lie 25 Å apart and the guest 10.8 Å from its images. The learned potential PET-MAD, which knows no charge, relaxed 24 starts, with the guest or its neighbours pushed off each site. r²SCAN relaxed every atom, from each ideal site, shaken and without symmetry. The plane waves faded out smoothly about a cutoff of 510 eV, with Gaussian smearing of 0.01 eV, and energies are taken to zero width. The k-mesh was 2×2×1, shifted off Γ. The DFT code's search for lower electronic states ran on each final structure, and included magnetic ones. HSE06 and PBEsol repeated the main sites as single points on r²SCAN's structures, at 480 and 480 eV. The structures were scaled by 1.002 for PBEsol, which brings the pure host to that functional's own volume. There is no spin–orbit coupling, and no vibration or temperature. Neighbours are listed out to 2.30 Å, or to 1.22 times the nearest one's distance if that is more.", "known_errors": "No segregation energy has been checked against a measurement. Wider or longer cells moved ten guests' energies by 0.003 eV (3%) on average, and at most by 0.019. A search with about three times the starts, and harder shakes, changed one of 32 cases drawn at random by over 0.01 eV: an interstitial H, by 0.08. None of those guests had a lone pair.", "segregation_energy_on_the_site_nearest_the_fault's_middle_eV": {"r2SCAN": 0.145, "HSE06": 0.144, "PBEsol": 0.148}, "agreement": "The methods agree on the sign. They span 0.004, or 3% of their mean size.", "lowest_site_near_the_fault": {"height_ang": -2.22, "segregation_energy_eV": {"r2SCAN": -0.001, "HSE06": -0.003, "PBEsol": 0.01}}, "sites": [{"height_ang": 0.3, "segregation_energy_eV": {"r2SCAN": 0.145, "HSE06": 0.144, "PBEsol": 0.148}, "r2SCAN": {"without_the_guest": {"stacking": "cubic", "neighbours_ang": "3 N at 1.894, 1 N at 1.908", "bader_charge_e": 2.49}, "neighbours_ang": "3 N at 2.036, 1 N at 2.055", "move_off_the_site_ang": 0.03, "bader_charge_e": 2.0, "gap_on_a_mesh_that_misses_the_band_edges_eV": 4.33}}, {"height_ang": -2.22, "segregation_energy_eV": {"r2SCAN": -0.001, "HSE06": -0.003, "PBEsol": 0.01}, "r2SCAN": {"without_the_guest": {"stacking": "cubic", "neighbours_ang": "3 N at 1.890, 1 N at 1.909", "bader_charge_e": 2.5}, "neighbours_ang": "3 N at 2.030, 1 N at 2.053", "move_off_the_site_ang": 0.01, "bader_charge_e": 2.04, "gap_on_a_mesh_that_misses_the_band_edges_eV": 4.51}}, {"height_ang": 2.81, "segregation_energy_eV": {"r2SCAN": 0.442}, "r2SCAN": {"without_the_guest": {"stacking": "hexagonal", "neighbours_ang": "4 N at 1.894", "bader_charge_e": 2.5}, "neighbours_ang": "3 N at 2.035, 1 N at 2.045", "move_off_the_site_ang": 0.03, "bader_charge_e": 2.02, "gap_on_a_mesh_that_misses_the_band_edges_eV": 4.21}}, {"height_ang": -4.71, "segregation_energy_eV": {"r2SCAN": -0.001}, "r2SCAN": {"without_the_guest": {"stacking": "hexagonal", "neighbours_ang": "3 N at 1.890, 1 N at 1.896", "bader_charge_e": 2.5}, "neighbours_ang": "3 N at 2.030, 1 N at 2.045", "move_off_the_site_ang": 0.02, "bader_charge_e": 2.05, "gap_on_a_mesh_that_misses_the_band_edges_eV": 4.68}}, {"height_ang": 10.29, "segregation_energy_eV": {"r2SCAN": 0.577}, "r2SCAN": {"without_the_guest": {"stacking": "hexagonal", "neighbours_ang": "3 N at 1.890, 1 N at 1.896", "bader_charge_e": 2.5}, "neighbours_ang": "3 N at 2.029, 1 N at 2.044", "move_off_the_site_ang": 0.02, "bader_charge_e": 2.05, "gap_on_a_mesh_that_misses_the_band_edges_eV": 4.4}}, {"height_ang": -12.18, "role": "the reference", "stands_at_eV": 0.0, "r2SCAN": {"without_the_guest": {"stacking": "hexagonal", "neighbours_ang": "3 N at 1.890, 1 N at 1.896", "bader_charge_e": 2.5}, "neighbours_ang": "3 N at 2.029, 1 N at 2.044", "move_off_the_site_ang": 0.02, "bader_charge_e": 2.06, "gap_on_a_mesh_that_misses_the_band_edges_eV": 4.51}}], "clean_fault_r2SCAN": {"energy_mJ_per_m2": 210, "expansion_along_the_normal_ang": 0.069, "volume_for_each_site_ang3": 10.44}, "perfect_crystal_r2SCAN": {"space_group": "P6_3mc (186)", "unstrained_cell_to_which_the_indices_refer": {"a_ang": 3.107, "b_ang": 3.107, "c_ang": 4.979, "alpha": 90.0, "beta": 90.0, "gamma": 120.0}, "bulk_modulus_at_fixed_shape_and_sites_GPa": 211, "unstrained_gap_eV": 4.91}, "structures_r2SCAN": {"about": "The atoms are those nearest the guest, in Å from it, with z along the fault's normal.", "cell_ang": [[9.321, -5.382, 0.0], [0.0, 10.763, 0.0], [-1.554, -0.897, 24.964]], "at_a_height_of_0.3_ang": ["Sn 0.000 0.000 0.000", "N -1.672 -0.965 -0.646", "N 0.000 1.931 -0.646", "N 1.672 -0.965 -0.646", "N 0.000 0.000 2.055", "Al 0.000 1.827 -2.574", "Al 1.582 -0.913 -2.574", "Al -1.582 -0.913 -2.574", "Al 1.589 2.741 0.021", "Al 3.168 0.005 0.021", "Al -1.580 -2.746 0.021", "Al 1.580 -2.746 0.021", "Al -3.168 0.005 0.021", "Al -1.589 2.741 0.021", "Al 0.000 -1.835 2.584", "Al -1.589 0.918 2.584", "Al 1.590 0.918 2.584"], "at_the_reference": ["Sn 0.000 0.000 0.000", "N -1.669 -0.964 -0.636", "N 1.669 -0.964 -0.636", "N 0.000 1.927 -0.636", "N 0.000 0.000 2.044", "N 0.000 0.000 -3.043", "Al -1.585 -0.915 -2.548", "Al 1.585 -0.915 -2.548", "Al 0.000 1.830 -2.548", "Al -1.591 -0.918 2.567", "Al 1.591 -0.918 2.567", "Al 0.000 1.837 2.567", "Al 1.585 2.740 0.018", "Al 3.166 0.002 0.018", "Al -1.581 -2.743 0.018", "Al 1.581 -2.743 0.018", "Al -3.166 0.002 0.018", "Al -1.585 2.740 0.018"]}, "run_times": ["r²SCAN relaxation of the perfect crystal, in the DFT code (4 atoms): 10 s on 8 vCPUs (AMD EPYC).", "r²SCAN relaxation of a fault, with single points of it and of the perfect crystal, in the DFT code, 2 runs (20 to 40 atoms): 39 to 118 s each on 16 vCPUs (AMD EPYC).", "a search of a guest's sites and forms on the learned potential PET-MAD (240 atoms): 179 s on 16 vCPUs (AMD EPYC).", "r²SCAN runs of the wide cell without a guest, in the DFT code, 2 runs (240 atoms): 19 to 79 s each on 16 vCPUs (AMD EPYC, Intel Xeon).", "r²SCAN relaxation and single point of a guest at one site, in the DFT code, 6 runs (240 atoms): 197 to 533 s each on 16 vCPUs (AMD EPYC, Intel Xeon).", "HSE06 single points on r²SCAN's structures, in the DFT code (240 atoms): 48 s on one H100.", "PBEsol search for the perfect crystal's volume, in the DFT code (4 atoms): 4 s on 8 vCPUs (AMD EPYC).", "PBEsol single points on r²SCAN's structures, in the DFT code, 3 runs (240 atoms): 83 to 131 s each on 16 vCPUs (AMD EPYC, Intel Xeon, Intel Xeon 6975P-C)."]}